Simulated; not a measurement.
{"step": "CH3C(CH)CH2* → CH3CCH* + CH2*", "face": "Cu(111)", "method": "r²SCAN+rVV10 single points in two plane-wave PAW programs, our DFT code and VASP 6.6.1 (at 600 eV, mostly on its GW or hard potentials, with real-space projectors and from a rough start in RPBE), on a saddle and the minima on its two sides, as rev-vdW-DF2 made them from a learned potential's path. They share the slab of 64 atoms, the k-mesh and the smearing. Both values are without spin, so that they can be compared. rev-vdW-DF2 found no moment at the saddle, though r²SCAN may have a lower, magnetic state. The minima needn't be the lowest states of the reactants and products, and a star marks what is adsorbed. This tests the programs, and says nothing of the functional's own error.", "bonded": {"before": "C to 3 Cu; C to 1 Cu; C to 2 Cu", "top": "C to 2 Cu (×2); C to 3 Cu", "after": "C to 3 Cu (×2); C to 2 Cu"}, "top_above_the_minimum_before_it_eV": {"our DFT code": 1.516, "VASP": 1.522, "difference": "0.006 eV, 0.4% of their mean size"}, "top_above_the_minimum_after_it_eV": {"our DFT code": 0.242, "VASP": 0.242, "difference": "0.000 eV, 0.0% of their mean size"}, "run_times": ["r²SCAN+rVV10 single point on a slab in our DFT code, with a search for lower electronic states, 3 runs (74 atoms): 185 to 399 s each on 16 vCPUs (AMD EPYC, Intel Xeon)."]}